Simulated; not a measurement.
{"formula": "Ta4NiGe", "space_group": "I422", "property": "orbital make-up of the electronic states", "method": {"name": "r²SCAN, with Löwdin's projections of the states", "program": "our DFT code", "known_error": "In our tests on 61 crystals, our DFT code and VASP agreed within 0.05 eV on a centre and 1 point on a share nine times in ten, but another choice of orbitals often changes a share by 10 to 60% of itself, and typically moves a centre by 0.1 eV, or by 0.3 for an early metal's d and 0.7 for a metal's p."}, "notes": ["Our DFT code projects the states on free atoms' orbitals, made orthogonal by Löwdin's method, and our own script averages over energy, so counts and shares are approximate.", "A shell's centre is the mean energy of the middle 80% of its filled states, over all its element's atoms, and its marks are the means around their 10% and 90% points. Its count includes its share of the bonds, so a formally empty shell has one too.", "Energies are from the Fermi level, and states are counted down to −12 eV, or −17 for Ta 5d, Ge 4s and Ge 4p. A shell may have gaps between its marks, so its centre is a mean and needn't be a level. Weight in a distant band can pull a mark far out, and the centre too.", "Densities of states are of both spins, and are converged to about 5%, except beside narrow peaks and in dips. Those at the Fermi level are averaged over about 0.1 eV, so beside a steep edge they take in its tail.", "The rest of the states lies in shells that aren't named, such as most elements' outer s, or in no orbital, as between the atoms. Most metals' empty p shells aren't projected on, so their neighbours' counts and shares take in part of that weight.", "These states are calculated without spin–orbit coupling, which would split Ta 5d."], "caution": "The crystal's structure or ground state is in some doubt; see the notes after the results.", "structure": {"cell": {"a": 6.216, "c": 4.998}, "sites": [["Ta", "8j", 0.3423, 0.8423, 0.25], ["Ni", "2a", 0, 0, 0], ["Ge", "2b", 0, 0, 0.5]], "relaxed_in": "r²SCAN", "starting_structure": "a guess, made by putting other elements into another crystal's structure, and relaxing or resizing it with learned potentials"}, "values": {"filled_shells": {"Ta 5d": {"electrons_per_atom": 4.0, "centre_eV": -2.18, "lower_mark_eV": -4.9, "upper_mark_eV": -0.5}, "Ni 3d": {"electrons_per_atom": 8.7, "centre_eV": -2.56, "lower_mark_eV": -3.8, "upper_mark_eV": -1.0}, "Ge 4s": {"electrons_per_atom": 1.2, "centre_eV": -10.07, "lower_mark_eV": -11.0, "upper_mark_eV": -5.2}, "Ge 4p": {"electrons_per_atom": 3.1, "centre_eV": -4.18, "lower_mark_eV": -6.4, "upper_mark_eV": -1.6}}, "states_at_the_fermi_level_per_eV_per_atom": 0.47, "mean_states_per_eV_per_atom_in_ranges_from_the_fermi_level": {"−1.5 to 0 eV": 0.93, "−0.3 to 0 eV": 0.73, "0 to 0.3 eV": 0.43, "0 to 1.5 eV": 0.57}, "shares_at_the_fermi_level_percent": {"Ta 5d": 70, "Ni 3d": 18, "Ge 4p": 2, "the rest": 10}, "states_at_the_fermi_level_per_eV_per_atom_of_its_element": {"Ta 5d": 0.49, "Ni 3d": 0.51, "Ge 4s": 0.006, "Ge 4p": 0.056}}, "ground_state": {"method": "r²SCAN", "program": "our DFT code", "energy_above_hull_meV_per_atom": 0, "magnetic_order": "none"}, "notes_on_the_results": {"notes": ["Within 1.5 eV of the Fermi level the density of states, per eV and atom and averaged over about 0.1 eV, is highest (1.36) at the lower end of that range. Within 1.5 eV of the Fermi level it is lowest (0.42) at +0.20 eV.", "The remaining notes are on the crystal's structure and ground state.", "Learned potentials relaxed some other structures of this formula and put them higher, and DFT didn't calculate them, so one may still be lower."]}, "run_times": {"this_property": ["Our DFT code, r²SCAN single point with density of states (6 atoms, 9×9×9 k-mesh, 17×17×17 k-mesh for the density of states): 19 s on 16 vCPUs (AMD EPYC)."]}}